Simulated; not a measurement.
{"series": "Paramagnetic pairs with C on a site of N in wurtzite AlN, at the charge +1", "what_changes": "its partner (a small v is a vacancy)", "about": "These values are gathered from the members' own records, and the series may have further members that aren't given here. A pair of members is compared in the methods that have both. The methods disagree on it if two put it in opposite orders, each by more than any stated margin, and it's otherwise too close to tell if one is within that margin. Signs are counted likewise. A percentage is null where the mean size is within the margin. Agreement between methods doesn't show that they're right.", "quantities": [{"quantity": "the principal hyperfine coupling of ²⁷Al, for the shell and along the axis where it's largest in HSE06, in MHz", "methods_and_checks": ["These are calculated by DFT in VASP, in HSE06, a dielectric-dependent PBE0, r²SCAN and PBEsol, all at HSE06's static structure, with no spin–orbit coupling. Even in the hybrids, a small isotropic part can be off by tens of per cent or more for that reason, as each record's tests on radicals show. Each cell has one k-point. For the same spin density a coupling goes as 1/S. Against measured couplings, HSE06's median error in size was 7% for nuclei other than transition-metal guests' own, which passed our check, and 39% for those, which missed it: d³ and d⁵ ions were too small, and the d⁷ and d⁸ ions of Co, Ni and Cu too large."], "members": [{"member": "Be_Al, S = 1/2", "note": "never the lowest charge", "HSE06": 76.1, "DD-PBE0": 76.5, "r²SCAN": 77.1, "PBEsol": 77.4}, {"member": "C_N, S = 1/2", "note": "never the lowest charge", "HSE06": 89.8, "DD-PBE0": 90.3, "r²SCAN": 92.0, "PBEsol": 88.1}, {"member": "Ca_Al, S = 1/2", "note": "never the lowest charge", "HSE06": -29.5, "DD-PBE0": -29.3, "r²SCAN": -27.0, "PBEsol": -19.1}, {"member": "Ga_Al, S = 1", "HSE06": -21.4, "DD-PBE0": -21.2, "r²SCAN": -23.1, "PBEsol": -16.8}, {"member": "Ge_Al, S = 1/2", "HSE06": 45.3, "DD-PBE0": 45.4, "r²SCAN": 43.4, "PBEsol": 38.6}, {"member": "H_i, S = 1/2", "HSE06": -42.9, "DD-PBE0": -42.7, "r²SCAN": -37.4, "PBEsol": -20.9}, {"member": "Hf_Al, S = 1/2", "HSE06": -25.9, "DD-PBE0": -25.8, "r²SCAN": -26.6, "PBEsol": -19.9}, {"member": "Mg_Al, S = 1/2", "note": "never the lowest charge", "HSE06": 46.1, "DD-PBE0": 46.5, "r²SCAN": 48.7, "PBEsol": 49.3}, {"member": "O_N, S = 1/2", "HSE06": 87.2, "DD-PBE0": 87.2, "r²SCAN": 84.6, "PBEsol": 72.1}, {"member": "S_N, S = 1/2", "HSE06": 76.9, "DD-PBE0": 77.0, "r²SCAN": 73.4, "PBEsol": 64.7}, {"member": "Si_Al, S = 1/2", "HSE06": 49.1, "DD-PBE0": 49.2, "r²SCAN": 48.1, "PBEsol": 42.4}, {"member": "Ti_Al, S = 1/2", "note": "the PAW file's error in its metal's a is large", "HSE06": -22.9, "DD-PBE0": -22.8, "r²SCAN": -23.8, "PBEsol": -17.7}, {"member": "Zr_Al, S = 1/2", "note": "a small coupling of Zr is rough", "HSE06": -25.4, "DD-PBE0": -25.3, "r²SCAN": -26.3, "PBEsol": -19.7}, {"member": "v_N, S = 1/2", "HSE06": 79.0, "DD-PBE0": 78.2, "r²SCAN": 90.5, "PBEsol": 86.7}], "agreement": {"margin": 1.0, "all methods": {"on_each_member's_sign": {"agree": 14, "disagree": 0}, "on_each_pair's_order": {"agree": 81, "disagree": 3, "too_close_to_tell": 7}}, "DD-PBE0 against HSE06": {"on_each_member's_sign": {"agree": 14, "disagree": 0}, "on_each_pair's_order": {"agree": 88, "disagree": 0, "too_close_to_tell": 3}, "mean_difference": 0.121, "mean_absolute_difference_as_percent_of_the_mean_size": 0.5, "mean_absolute_difference_in_changes_between_members_as_percent_of_their_mean_size": 0.5}, "r²SCAN against HSE06": {"on_each_member's_sign": {"agree": 14, "disagree": 0}, "on_each_pair's_order": {"agree": 83, "disagree": 1, "too_close_to_tell": 7}, "mean_difference": 0.864, "mean_absolute_difference_as_percent_of_the_mean_size": 5.4, "mean_absolute_difference_in_changes_between_members_as_percent_of_their_mean_size": 7.0}, "PBEsol against HSE06": {"on_each_member's_sign": {"agree": 14, "disagree": 0}, "on_each_pair's_order": {"agree": 81, "disagree": 3, "too_close_to_tell": 7}, "mean_difference": 1.69, "mean_absolute_difference_as_percent_of_the_mean_size": 15.1, "mean_absolute_difference_in_changes_between_members_as_percent_of_their_mean_size": 18.6}}}, {"quantity": "the principal hyperfine coupling of ¹⁴N, for the shell and along the axis where it's largest in HSE06, in MHz", "methods_and_checks": ["These are calculated by DFT in VASP, in HSE06, a dielectric-dependent PBE0, r²SCAN and PBEsol, all at HSE06's static structure, with no spin–orbit coupling. Even in the hybrids, a small isotropic part can be off by tens of per cent or more for that reason, as each record's tests on radicals show. Each cell has one k-point. For the same spin density a coupling goes as 1/S. Against measured couplings, HSE06's median error in size was 7% for nuclei other than transition-metal guests' own, which passed our check, and 39% for those, which missed it: d³ and d⁵ ions were too small, and the d⁷ and d⁸ ions of Co, Ni and Cu too large."], "members": [{"member": "Be_Al, S = 1/2", "note": "never the lowest charge", "HSE06": 16.2, "DD-PBE0": 16.0, "r²SCAN": 20.9, "PBEsol": 15.2}, {"member": "C_N, S = 1/2", "note": "never the lowest charge", "HSE06": 7.18, "DD-PBE0": 7.15, "r²SCAN": 8.17, "PBEsol": 7.07}, {"member": "Ca_Al, S = 1/2", "note": "never the lowest charge", "HSE06": 92.6, "DD-PBE0": 91.8, "r²SCAN": 105.0, "PBEsol": 62.8}, {"member": "Ga_Al, S = 1", "HSE06": 6.4, "DD-PBE0": 6.4, "r²SCAN": 7.68, "PBEsol": 5.87}, {"member": "Ge_Al, S = 1/2", "HSE06": 12.9, "DD-PBE0": 12.8, "r²SCAN": 14.5, "PBEsol": 11.4}, {"member": "H_i, S = 1/2", "HSE06": 9.75, "DD-PBE0": 9.67, "r²SCAN": 11.2, "PBEsol": 8.59}, {"member": "Hf_Al, S = 1/2", "HSE06": 11.2, "DD-PBE0": 11.1, "r²SCAN": 12.8, "PBEsol": 10.7}, {"member": "Mg_Al, S = 1/2", "note": "never the lowest charge", "HSE06": 12.2, "DD-PBE0": 12.1, "r²SCAN": 16.8, "PBEsol": 11.3}, {"member": "O_N, S = 1/2", "HSE06": 14.5, "DD-PBE0": 14.4, "r²SCAN": 16.4, "PBEsol": 13.3}, {"member": "S_N, S = 1/2", "HSE06": 9.86, "DD-PBE0": 9.79, "r²SCAN": 11.1, "PBEsol": 9.07}, {"member": "Si_Al, S = 1/2", "HSE06": 14.0, "DD-PBE0": 13.8, "r²SCAN": 15.8, "PBEsol": 12.6}, {"member": "Ti_Al, S = 1/2", "note": "the PAW file's error in its metal's a is large", "HSE06": 9.89, "DD-PBE0": 9.84, "r²SCAN": 11.6, "PBEsol": 9.79}, {"member": "Zr_Al, S = 1/2", "note": "a small coupling of Zr is rough", "HSE06": 10.9, "DD-PBE0": 10.9, "r²SCAN": 12.5, "PBEsol": 10.5}, {"member": "v_N, S = 1/2", "note": "In PBEsol this coupling differs between the one k-point and a mesh by 13% of the larger.", "HSE06": 9.62, "DD-PBE0": 9.58, "r²SCAN": 10.9, "PBEsol": 8.67}], "agreement": {"margin": 1.0, "all methods": {"on_each_member's_sign": {"agree": 14, "disagree": 0}, "on_each_pair's_order": {"agree": 72, "disagree": 0, "too_close_to_tell": 19}}, "DD-PBE0 against HSE06": {"on_each_member's_sign": {"agree": 14, "disagree": 0}, "on_each_pair's_order": {"agree": 79, "disagree": 0, "too_close_to_tell": 12}, "mean_difference": -0.134, "mean_absolute_difference_as_percent_of_the_mean_size": 0.8, "mean_absolute_difference_in_changes_between_members_as_percent_of_their_mean_size": 1.1}, "r²SCAN against HSE06": {"on_each_member's_sign": {"agree": 14, "disagree": 0}, "on_each_pair's_order": {"agree": 77, "disagree": 0, "too_close_to_tell": 14}, "mean_difference": 2.73, "mean_absolute_difference_as_percent_of_the_mean_size": 16.1, "mean_absolute_difference_in_changes_between_members_as_percent_of_their_mean_size": 16.9}, "PBEsol against HSE06": {"on_each_member's_sign": {"agree": 14, "disagree": 0}, "on_each_pair's_order": {"agree": 75, "disagree": 0, "too_close_to_tell": 16}, "mean_difference": -2.88, "mean_absolute_difference_as_percent_of_the_mean_size": 17.0, "mean_absolute_difference_in_changes_between_members_as_percent_of_their_mean_size": 31.8}}}]}